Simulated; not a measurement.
{"formula": "Ca5Bi2As", "space_group": "Pnma", "property": "orbital make-up of the electronic states", "method": {"name": "r²SCAN+rVV10, with Löwdin's projections of the states", "program": "our DFT code", "known_error": "In our tests on 61 crystals, our DFT code and VASP agreed within 0.05 eV on a centre and 1 point on a share nine times in ten, but another choice of orbitals often changes a share by 10 to 60% of itself, and typically moves a centre by 0.1 eV, or by 0.3 for an early metal's d and 0.7 for a metal's p."}, "notes": ["Our DFT code projects the states on free atoms' orbitals, made orthogonal by Löwdin's method, and our own script averages over energy, so counts and shares are approximate.", "A shell's centre is the mean energy of the middle 80% of its filled states, over all its element's atoms, and its marks are the means around their 10% and 90% points. Its count includes its share of the bonds, so a formally empty shell has one too.", "Energies are from the valence-band top, and states are counted down to −17 eV. A shell may have gaps between its marks, so its centre is a mean and needn't be a level. Weight in a distant band can pull a mark far out, and the centre too.", "The shares of the highest filled and the lowest empty state are means over any states that are degenerate with them. Those within 0.3 eV can differ, since a flatter band nearby can outweigh that state.", "The rest of the states lies in shells that aren't named, such as most elements' outer s, or in no orbital, as between the atoms. Most metals' empty p shells aren't projected on, so their neighbours' counts and shares take in part of that weight.", "The empty d shell of Ca is projected on for the shares, and not for the counts.", "The d shell of Ca is wide enough to take in part of the neighbours' states, so its weight in the filled states can be too high.", "These states are calculated without spin–orbit coupling, which would split Bi 6p.", "The remaining notes are on the crystal's structure and ground state.", "r²SCAN+rVV10 can choose the wrong magnetic order, or give one to a crystal that really has none."], "caution": "The crystal's structure or ground state is in some doubt; see the notes after the results.", "values": {"filled_shells": {"Bi 6s": {"electrons_per_atom": 1.8, "centre_eV": -10.56, "lower_mark_eV": -10.9, "upper_mark_eV": -9.7}, "Bi 6p": {"electrons_per_atom": 4.9, "centre_eV": -2.0, "lower_mark_eV": -3.4, "upper_mark_eV": -1.1}, "As 4s": {"electrons_per_atom": 1.8, "centre_eV": -10.46, "lower_mark_eV": -10.7, "upper_mark_eV": -9.8}, "As 4p": {"electrons_per_atom": 5.0, "centre_eV": -2.4, "lower_mark_eV": -3.4, "upper_mark_eV": -1.5}}, "shares_within_0.3_eV_of_the_valence_band_top_percent": {"Ca 3d": 57, "Bi 6p": 11, "As 4p": 5, "As 4s": 1, "the rest": 27}, "shares_within_0.3_eV_of_the_conduction_band_bottom_percent": {"Ca 3d": 73, "Bi 6p": 2, "As 4p": 1, "As 4s": 1, "the rest": 22}, "shares_of_the_highest_filled_state_percent": {"Ca 3d": 61, "Bi 6p": 11, "As 4p": 5, "As 4s": 1, "the rest": 22}, "shares_of_the_lowest_empty_state_percent": {"Ca 3d": 75, "As 4p": 3, "Bi 6p": 1, "Bi 6s": 1, "the rest": 20}}, "structure": {"cell": {"a": 12.483, "b": 9.382, "c": 8.201}, "sites": [["Ca", "4c", 0.0032, 0.25, 0.0443], ["Ca", "4c", 0.2157, 0.25, 0.3339], ["Ca", "4c", 0.2947, 0.25, 0.8648], ["Ca", "8d", 0.0704, 0.0397, 0.6859], ["Bi", "8d", 0.1714, 0.5124, 0.07], ["As", "4c", 0.4845, 0.25, 0.0755]], "relaxed_in": "r²SCAN+rVV10", "starting_structure": "a guess, made by putting other elements into another crystal's structure, and relaxing or resizing it with learned potentials"}, "ground_state": {"method": "r²SCAN+rVV10", "program": "our DFT code", "energy_above_hull_meV_per_atom": 0, "magnetic_order": "antiferromagnetic"}, "notes_on_the_results": {"notes": ["The remaining notes are on the crystal's structure and ground state.", "Each spin is spread over several atoms or lies between them. The spin density's absolute value adds up to 0.94 μB per formula unit, and the moments within atomic spheres, without their signs, to 0.23. The state that counts as parallel spins has a net moment of 1.00 μB per formula unit.", "The ground state's band edges weren't searched for again with spin–orbit coupling, so its gap with that may be too wide.", "Another opposed order of its spins, which wasn't relaxed, may lie as low, and would have somewhat different moments and bands."]}, "run_times": {"this_property": ["Our DFT code, r²SCAN+rVV10 single point with density of states, 2 runs (64 atoms, 3×3×3 k-mesh, 5×5×5 k-mesh for the density of states, spin-polarised): 45 to 60 min each on 16 vCPUs (Intel Xeon).", "Of these, the runs added for the analysis of the shells (methods run: r²SCAN+rVV10) used 12 vCPU-hours.", "Of these, the runs added for the analysis of the band edges (methods run: r²SCAN+rVV10) used 16 vCPU-hours.", "A calculation may also rest on runs that weren't added for it."]}}